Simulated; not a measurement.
{"formula": "GdOAt", "space_group": "P4/nmm", "property": "altermagnetism and spin splitting", "method": {"name": "r²SCAN+rVV10", "program": "dft", "known_error": "Its classing of a given order agreed with a second analysis for all 137 antiferromagnets in our tests, so it is as sure as the calculated order and structure."}, "notes": ["In the calculated order, spins are opposed in all of the Gd–Gd pairs at 3.59 Å and in none at 4.00 Å. The real crystal's pattern can be another.", "The values leave out spin–orbit coupling.", "The remaining notes are on the crystal's structure and ground state.", "Nearly all the compounds of At from which the hull is built are copies of like elements' compounds, so a missing competing phase is likelier than usual.", "Spin–orbit coupling, left out unless a result names it, is strong in At. In our r²SCAN tests it raised four astatides' formation energies by 0.2 eV per At atom, lowered KAtF₄'s by as much, and narrowed the astatides' gaps by up to 0.9 eV.", "The gap in r²SCAN+rVV10 is typically 20 to 30% too narrow, by our tests.", "With spin–orbit coupling a gap in r²SCAN+rVV10 is usually too narrow, so it needn't be nearer the real one than the gap without.", "r²SCAN+rVV10 can choose the wrong magnetic order, or give one to a crystal that really has none."], "structure": {"origin_choice": 2, "cell": {"a": 4.003, "c": 9.485}, "sites": [["Gd", "2c", 0.25, 0.25, 0.116], ["O", "2a", 0.75, 0.25, 0], ["At", "2c", 0.25, 0.25, 0.6743]], "relaxed_in": "r²SCAN+rVV10", "starting_structure": "a guess, made by putting other elements into another crystal's structure, with its cell estimated from like compounds, by learned potentials and a fit to DFT's volumes"}, "values": {"is_altermagnet": false, "largest_spin_moment_within_a_sphere_μB": 6.86}, "ground_state": {"method": "r²SCAN+rVV10", "program": "dft", "energy_above_hull_meV_per_atom": 0, "magnetic_order": "antiferromagnetic"}, "notes_on_the_results": {"notes": ["It isn't an altermagnet, since an inversion takes one spin's atoms to the other's, which makes the two spins' bands the same at every k-point. None of the orders that were searched is one."]}}